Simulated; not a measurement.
{"material": "Pnma YF₃(111) on P4₂/mnm SnO₂(100)", "family": "junctions of semiconductors and insulators", "design": {"substrate": "SnO2", "film": "YF3", "fit": 1}, "method": "One abrupt interface between two stoichiometric slabs in vacuum, at 0 K, with the film strained to the substrate. Indices are on the axes of each space group's standard setting. Each crystal was relaxed beforehand in r²SCAN+rVV10 in VASP. The learned potential PET-MAD ranked its faces and endings, and with D3 chose the arrangement, and but for magnetic metals and some other magnets set the film's thinning and inner displacements and each slab's far face, which DFT holds as they are. r²SCAN+rVV10 in our DFT code (PAW, 480 eV, dipole correction) relaxed up to 6 Å on each side of the interface, and the same atoms of each slab alone, for up to three pairs of endings. The values are those of the pair with the highest work of separation less the cost of its two cuts, which is the potential's less what the bare slabs gain in DFT. Band edges are those of the unstrained bulk crystals in HSE06, plus any spin–orbit shift from r²SCAN in VASP, lined up by the atoms' potentials in each slab's middle, and followed to the interface along any field there.", "check_against_measurements": {"summary": "The valence offsets were compared with published measurements on 103 pairs, whatever face was measured, and the conduction offsets on 40, many of them derived from measured gaps. They were 0.91 and 0.93 eV off (root mean square). Half of the valence offsets were within 0.38 eV, but 19 missed by over 1 eV, and the worst by 3.9 eV. Sorted afterwards, those with a face that is said to be made neutral by a partly filled plane, or with a warning of a field, did no better than predicting no change, and those with a gap of over 6 eV were about 1.2 eV off. The work and the dipole are unchecked. About a fifth of the library was added after this comparison: most of its magnets, ordered alloys and semimetals, every crystal of over 24 atoms, and those with Pr, Nd or a noble gas.", "properties": {"valence offset": {"bar": "missed, with a mean error in a change of 0.92 eV, against a bar of 0.35 and 1.76 for predicting no change", "least_change_taken_as_resolved": "0.95 eV"}, "conduction offset": {"bar": "missed, with a mean error in a change of 0.70 eV, against a bar of 0.35 and 1.42 for predicting no change", "least_change_taken_as_resolved": "0.95 eV"}}}, "warnings": ["Nothing tests how far the two crystals would react in time, or whether this interface could be grown. Other faces, endings or oxygen contents can give very different values."], "caution": "Some of these results are doubtful; see the notes after them.", "substrate": {"formula": "SnO2", "space_group": "P4_2/mnm", "lattice_lengths_A": [4.752, 4.752, 3.205], "face": "(100)", "cells_in_the_ending": 1, "outer_planes_before_relaxing": "O, Sn at 0.9 Å, O at 1.8 Å, O at 2.4 Å", "on_the_relaxed_bare_face": "each element's outermost atom lies at a depth of 0.0 Å for O and 1.0 Å for Sn", "hse06_gap_eV": 2.85, "r2scan_rvv10_gap_without_spin_orbit_coupling_eV": 1.75, "spin_orbit_coupling_included": true, "bare_ionisation_energy_eV": 9.28, "bare_electron_affinity_eV": 6.43}, "film": {"formula": "YF3", "space_group": "Pnma", "lattice_lengths_A": [6.37, 6.835, 4.34], "face": "(111)", "cells_in_the_ending": 1, "outer_planes_before_relaxing": "F, F₃ at 0.5 Å, YF₂ at 1.1 Å, Y at 1.4 Å (the cut goes through a plane of F₂, and leaves it partly filled, with F)", "on_the_relaxed_bare_face": "each element's outermost atom lies at a depth of 0.0 Å for F and 1.0 Å for Y", "note": "The lattice lengths are the unstrained crystal's, and the bare levels the strained film's.", "hse06_gap_eV": 10.31, "r2scan_rvv10_gap_without_spin_orbit_coupling_eV": 8.72, "spin_orbit_coupling_included": true, "bare_ionisation_energy_eV": 10.32, "bare_electron_affinity_eV": 0.01}, "fit": "1 cell of YF₃(111) on 4 of SnO₂(100), with [10-1] along [01-2], in 60.9 Å² and 192 atoms; the film is strained by +3.9% and −1.5% in the plane and −0.9% along its normal", "values": {"valence_offset_eV": -1.78, "conduction_offset_eV": 5.68, "work_of_separation_J_per_m2": 1.45, "shortest_distance_across_A": 2.08, "interface_dipole_eV": -0.74, "alignment": "straddling (type I), with the lower conduction edge in SnO₂ and the higher valence edge in SnO₂"}, "standard_errors": {}, "definitions": {"valence_offset_eV": "The film's valence edge less the substrate's.", "conduction_offset_eV": "The film's conduction edge less the substrate's.", "work_of_separation_J_per_m2": "The energy to part the interface into two relaxed slabs, with the film still strained.", "shortest_distance_across_A": "The shortest distance between an atom of the substrate and one of the film.", "interface_dipole_eV": "How far joining raises the film's levels against the substrate's, from where a common vacuum level puts them."}, "search": ["the learned potential PET-MAD, with D3's dispersion, relaxed 32 placings, and has a work of separation of 1.40 J/m² for this one", "SnO₂ ends, before relaxing and in one cell of its face, in O, Sn at 0.9 Å, O at 1.8 Å, O at 2.4 Å", "YF₃ ends, before relaxing and in one cell of its face, in F, F₃ at 0.5 Å, YF₂ at 1.1 Å, Y at 1.4 Å (the cut goes through a plane of F₂, and leaves it partly filled, with F)"], "other_endings": [], "bonding": "shortest distance across 2.08 Å (F–Sn, the film's atom first); contacts within 1.17 times their covalent radii and 0.7 Å of both atoms' shortest: F–Sn 6.6 per nm² at 2.08–2.20 Å, Y–O 6.6 per nm² at 2.22–2.36 Å", "structure": {"cell_A": [[6.41, 4.752, 0.0], [-6.41, 4.752, 0.0], [0.0, 0.0, 51.2]], "symbols": "O Sn O O Sn O O Sn O O Sn O O Sn O O Sn O O Sn O O Sn O O Sn O O Sn O O Sn O O Sn O O Sn O O Sn O O Sn O O Sn O O Sn O O Sn O O Sn O O Sn O O Sn O O Sn O O Sn O O Sn O O Sn O O Sn O O Sn O O Sn O O Sn O O Sn O O Sn O O Sn O F F F F Y F F Y Y F F Y F F F F F F F F Y F F Y Y F F Y F F F F F F F F Y F F Y Y F F Y F F F F F F F F Y F F Y Y F F Y F F F F F F F F Y F F Y Y F F Y F F F F F F F F Y F F Y Y F F Y F F F F", "substrate_atoms": 96, "positions_from_the_learned_potential_A": [[-3.21, 6.48, 6.59], [-1.6, 7.07, 7.62], [3.2, 3.43, 8.48], [-1.6, 5.72, 9.14], [-3.21, 4.76, 10.02], [4.81, 3.82, 10.93], [-3.2, 6.2, 11.48], [-1.6, 7.13, 12.4], [3.2, 3.3, 13.32], [-1.6, 5.68, 13.85], [-3.2, 4.75, 14.77], [4.81, 3.83, 15.7], [-3.2, 6.2, 16.22], [-1.6, 7.13, 17.15], [3.2, 3.3, 18.07], [-1.6, 5.68, 18.6], [-3.2, 4.75, 19.52], [4.81, 3.84, 20.45], [-3.19, 6.19, 20.99], [-1.59, 7.14, 21.89], [3.19, 3.28, 22.78], [-1.61, 5.74, 23.41], [-3.21, 4.77, 24.25], [4.74, 3.8, 25.19], [-0.0, 1.73, 6.59], [1.6, 2.32, 7.62], [0.0, 3.43, 8.48], [-4.81, 5.72, 9.14], [-0.0, 0.01, 10.02], [1.6, 3.82, 10.93], [0.0, 1.45, 11.48], [1.6, 2.38, 12.4], [-0.0, 3.3, 13.32], [-4.81, 5.68, 13.85], [0.0, 0.0, 14.77], [1.6, 3.83, 15.7], [-0.0, 1.45, 16.22], [1.6, 2.38, 17.15], [-0.0, 3.3, 18.07], [-4.81, 5.68, 18.6], [0.0, 0.0, 19.52], [1.6, 3.83, 20.45], [-0.01, 1.46, 20.97], [1.59, 2.36, 21.87], [0.0, 3.31, 22.82], [-4.83, 5.73, 23.39], [-0.02, 9.47, 24.36], [1.61, 4.15, 25.34], [-0.0, 6.48, 6.59], [1.6, 7.07, 7.62], [0.0, 8.18, 8.48], [1.6, 5.72, 9.14], [-0.0, 4.76, 10.02], [-4.81, 3.82, 10.93], [0.0, 6.2, 11.48], [1.6, 7.13, 12.4], [0.0, 8.05, 13.32], [1.6, 5.68, 13.85], [0.0, 4.75, 14.77], [-4.81, 3.83, 15.7], [0.0, 6.2, 16.22], [1.6, 7.13, 17.15], [0.0, 8.05, 18.07], [1.6, 5.68, 18.6], [0.0, 4.75, 19.52], [-4.81, 3.84, 20.45], [-0.0, 6.2, 20.99], [1.6, 7.14, 21.89], [0.01, 8.05, 22.85], [1.61, 5.72, 23.34], [0.01, 4.75, 24.25], [-4.76, 4.08, 25.32], [3.2, 6.48, 6.59], [-1.6, 2.32, 7.62], [-3.2, 3.43, 8.48], [4.81, 5.72, 9.14], [3.2, 4.76, 10.02], [-1.6, 3.82, 10.93], [3.2, 6.2, 11.48], [-1.6, 2.38, 12.4], [-3.2, 3.3, 13.32], [4.81, 5.68, 13.85], [3.2, 4.75, 14.77], [-1.6, 3.83, 15.7], [3.2, 6.2, 16.22], [-1.6, 2.38, 17.15], [-3.2, 3.3, 18.07], [4.81, 5.68, 18.6], [3.2, 4.75, 19.52], [-1.6, 3.84, 20.46], [3.21, 6.21, 20.99], [-1.6, 2.37, 21.9], [-3.2, 3.31, 22.83], [4.83, 5.69, 23.38], [3.22, 4.71, 24.2], [-1.6, 3.93, 25.26], [-5.37, 4.36, 44.61], [-0.34, 5.36, 44.31], [-0.67, 2.15, 44.01], [4.81, 4.19, 44.07], [-0.19, 7.39, 43.56], [2.17, 4.55, 43.39], [2.19, 7.27, 43.57], [-3.91, 4.82, 43.1], [3.92, 5.93, 42.96], [-2.1, 3.68, 42.78], [-2.23, 6.49, 42.69], [0.21, 3.73, 42.68], [1.71, 2.0, 42.37], [0.62, 8.86, 42.03], [0.42, 5.97, 41.95], [-0.77, 1.7, 41.52], [4.28, 4.27, 41.46], [-3.48, 4.93, 40.94], [2.97, 6.68, 40.95], [1.71, 4.03, 40.81], [3.23, 2.43, 40.52], [-0.82, 4.29, 40.4], [-0.9, 7.25, 40.26], [6.02, 4.77, 40.05], [0.84, 5.86, 39.75], [1.36, 8.14, 39.56], [1.28, 1.63, 39.44], [-2.75, 3.48, 39.33], [-1.24, 1.84, 39.01], [3.99, 3.99, 38.91], [-2.48, 5.77, 38.83], [2.68, 6.34, 38.38], [1.28, 4.18, 38.28], [-6.38, 4.75, 37.83], [-0.04, 6.52, 37.75], [-1.21, 3.93, 37.65], [0.3, 2.26, 37.34], [-3.74, 4.13, 37.23], [2.57, 2.35, 37.11], [3.08, 4.62, 36.93], [-2.1, 5.74, 36.58], [-1.59, 8.01, 36.41], [-1.69, 1.48, 36.28], [0.68, 8.1, 36.17], [2.19, 6.43, 35.87], [1.01, 3.84, 35.77], [0.95, 0.86, 35.68], [-0.3, 6.18, 35.23], [-1.7, 4.02, 35.14], [3.46, 4.59, 34.68], [-3.01, 6.37, 34.6], [-4.18, 3.77, 34.5], [-2.68, 2.11, 34.2], [-0.31, 8.72, 34.09], [-0.4, 2.19, 33.96], [0.1, 4.46, 33.78], [-5.08, 5.58, 33.44], [1.84, 3.1, 33.26], [1.75, 6.08, 33.14], [4.12, 3.19, 33.02], [-0.79, 6.28, 32.72], [-1.97, 3.68, 32.62], [4.38, 5.46, 32.54], [-3.28, 6.03, 32.08], [-4.67, 3.87, 31.99], [0.48, 4.44, 31.54], [0.42, 1.46, 31.45], [-0.7, 8.41, 31.43], [0.72, 6.73, 30.95], [3.13, 3.77, 31.04], [3.08, 6.83, 30.75], [-2.82, 4.39, 30.63], [4.78, 5.37, 30.3], [-1.18, 2.96, 29.87], [-1.2, 5.8, 30.27], [1.22, 3.06, 29.92], [-3.83, 6.13, 29.42], [-4.81, 3.79, 29.52], [1.71, 5.18, 29.49], [0.17, 1.38, 28.64], [-1.52, 8.32, 29.13], [-2.35, 4.66, 28.04], [3.98, 5.76, 28.22], [2.7, 3.38, 27.79], [-1.63, 7.33, 27.2], [0.24, 3.83, 27.84], [0.14, 6.54, 28.25], [-4.64, 4.89, 27.52], [1.77, 5.44, 27.26], [2.57, 7.57, 27.42], [-3.22, 6.11, 26.01], [-1.52, 2.71, 27.1], [-0.04, 1.52, 25.84], [-0.12, 8.83, 27.14], [-0.04, 6.18, 25.82], [3.42, 6.14, 25.72]], "relaxed_positions_A": [[-3.21, 6.48, 6.59], [-1.6, 7.07, 7.62], [3.2, 3.43, 8.48], [-1.6, 5.72, 9.14], [-3.21, 4.76, 10.02], [4.81, 3.82, 10.93], [-3.2, 6.2, 11.48], [-1.6, 7.13, 12.4], [3.2, 3.3, 13.32], [-1.6, 5.68, 13.85], [-3.2, 4.75, 14.77], [4.81, 3.83, 15.7], [-3.2, 6.2, 16.22], [-1.6, 7.13, 17.15], [3.2, 3.3, 18.07], [-1.6, 5.68, 18.6], [-3.2, 4.75, 19.52], [4.81, 3.84, 20.45], [-3.19, 6.19, 20.98], [-1.59, 7.14, 21.9], [3.18, 3.3, 22.77], [-1.61, 5.74, 23.4], [-3.21, 4.77, 24.25], [4.74, 3.78, 25.18], [-0.0, 1.73, 6.59], [1.6, 2.32, 7.62], [0.0, 3.43, 8.48], [-4.81, 5.72, 9.14], [-0.0, 0.01, 10.02], [1.6, 3.82, 10.93], [0.0, 1.45, 11.48], [1.6, 2.38, 12.4], [0.0, 3.3, 13.32], [-4.81, 5.68, 13.85], [0.0, 0.0, 14.77], [1.6, 3.83, 15.7], [0.0, 1.45, 16.22], [1.6, 2.38, 17.15], [0.0, 3.3, 18.07], [-4.81, 5.68, 18.6], [0.0, 0.0, 19.52], [1.6, 3.82, 20.44], [-0.01, 1.46, 20.96], [1.59, 2.35, 21.88], [0.0, 3.31, 22.81], [-4.83, 5.73, 23.37], [-0.02, 9.46, 24.36], [1.61, 4.14, 25.34], [-0.0, 6.48, 6.59], [1.6, 7.07, 7.62], [0.0, 8.18, 8.48], [1.6, 5.72, 9.14], [-0.0, 4.76, 10.02], [-4.81, 3.82, 10.93], [0.0, 6.2, 11.48], [1.6, 7.13, 12.4], [0.0, 8.05, 13.32], [1.6, 5.68, 13.85], [0.0, 4.75, 14.77], [-4.81, 3.83, 15.7], [0.0, 6.2, 16.22], [1.6, 7.13, 17.15], [0.0, 8.05, 18.07], [1.6, 5.68, 18.6], [0.0, 4.75, 19.52], [-4.81, 3.84, 20.45], [-0.0, 6.21, 20.97], [1.6, 7.14, 21.89], [0.01, 8.07, 22.84], [1.6, 5.71, 23.33], [0.0, 4.75, 24.26], [-4.76, 4.07, 25.31], [3.2, 6.48, 6.59], [-1.6, 2.32, 7.62], [-3.2, 3.43, 8.48], [4.81, 5.72, 9.14], [3.2, 4.76, 10.02], [-1.6, 3.82, 10.93], [3.2, 6.2, 11.48], [-1.6, 2.38, 12.4], [-3.2, 3.3, 13.32], [4.81, 5.68, 13.85], [3.2, 4.75, 14.77], [-1.6, 3.83, 15.7], [3.2, 6.2, 16.22], [-1.6, 2.38, 17.15], [-3.2, 3.3, 18.07], [4.81, 5.68, 18.6], [3.2, 4.75, 19.52], [-1.6, 3.83, 20.45], [3.21, 6.21, 20.98], [-1.6, 2.37, 21.9], [-3.2, 3.31, 22.82], [4.83, 5.69, 23.37], [3.21, 4.71, 24.2], [-1.61, 3.92, 25.25], [-5.38, 4.36, 44.58], [-0.35, 5.36, 44.28], [-0.68, 2.15, 43.98], [4.8, 4.19, 44.04], [-0.2, 7.38, 43.53], [2.17, 4.55, 43.36], [2.19, 7.27, 43.54], [-3.92, 4.82, 43.07], [3.92, 5.93, 42.93], [-2.11, 3.68, 42.75], [-2.23, 6.49, 42.66], [0.2, 3.73, 42.65], [1.7, 2.0, 42.34], [0.61, 8.86, 42.0], [0.42, 5.97, 41.92], [-0.78, 1.7, 41.49], [4.27, 4.27, 41.43], [-3.49, 4.93, 40.91], [2.96, 6.68, 40.92], [1.7, 4.03, 40.78], [3.22, 2.43, 40.48], [-0.83, 4.29, 40.37], [-0.9, 7.25, 40.23], [6.02, 4.77, 40.02], [0.84, 5.86, 39.71], [1.35, 8.14, 39.53], [1.27, 1.63, 39.41], [-2.76, 3.48, 39.3], [-1.25, 1.84, 38.98], [3.98, 3.99, 38.88], [-2.49, 5.77, 38.8], [2.67, 6.34, 38.35], [1.27, 4.18, 38.25], [-6.39, 4.75, 37.8], [-0.04, 6.52, 37.71], [-1.22, 3.92, 37.61], [0.29, 2.26, 37.31], [-3.75, 4.13, 37.2], [2.56, 2.35, 37.08], [3.07, 4.62, 36.9], [-2.11, 5.74, 36.55], [-1.6, 8.01, 36.38], [-1.7, 1.48, 36.25], [0.68, 8.09, 36.14], [2.18, 6.43, 35.84], [1.0, 3.84, 35.74], [0.94, 0.86, 35.65], [-0.31, 6.18, 35.2], [-1.71, 4.02, 35.1], [3.45, 4.59, 34.65], [-3.02, 6.36, 34.57], [-4.19, 3.77, 34.47], [-2.69, 2.11, 34.17], [-0.32, 8.72, 34.05], [-0.41, 2.19, 33.93], [0.09, 4.46, 33.75], [-5.08, 5.58, 33.41], [1.83, 3.1, 33.23], [1.74, 6.08, 33.1], [4.11, 3.19, 32.99], [-0.8, 6.28, 32.69], [-1.97, 3.68, 32.59], [4.38, 5.45, 32.51], [-3.29, 6.02, 32.05], [-4.68, 3.87, 31.96], [0.48, 4.44, 31.51], [0.41, 1.46, 31.42], [-0.7, 8.41, 31.41], [0.72, 6.73, 30.95], [3.13, 3.76, 31.0], [3.07, 6.83, 30.73], [-2.82, 4.39, 30.61], [4.78, 5.38, 30.29], [-1.18, 2.96, 29.83], [-1.21, 5.8, 30.24], [1.22, 3.06, 29.91], [-3.84, 6.13, 29.4], [-4.81, 3.79, 29.49], [1.71, 5.18, 29.48], [0.16, 1.38, 28.61], [-1.51, 8.34, 29.11], [-2.36, 4.67, 28.02], [3.97, 5.76, 28.21], [2.72, 3.39, 27.77], [-1.63, 7.32, 27.21], [0.24, 3.83, 27.82], [0.16, 6.54, 28.24], [-4.64, 4.89, 27.52], [1.78, 5.44, 27.26], [2.57, 7.58, 27.4], [-3.22, 6.1, 26.0], [-1.52, 2.71, 27.11], [-0.04, 1.52, 25.82], [-0.12, 8.83, 27.11], [-0.03, 6.18, 25.8], [3.41, 6.13, 25.7]], "largest_force_eV_per_A": 0.052}, "notes_on_the_results": {"warnings": ["YF₃'s bare levels, and so the dipole, are those of its partly filled plane, and may be far from a real surface's. So may the line-up, where the crystals hardly bond.", "The joined cell has rearranged, moving an atom of F in YF₃ by 1.9 Å, and another search could end elsewhere."]}, "run_times": ["structure search with the learned potential PET-MAD and D3 (192 atoms): 569 s on 16 vCPUs (AMD EPYC).", "r²SCAN+rVV10 potentials and edges of a bulk crystal in our DFT code, 2 runs (6 to 16 atoms): 5 to 6 s each on 16 vCPUs (AMD EPYC, Intel Xeon).", "HSE06 band edges of a bulk crystal in our DFT code, 2 runs (6 to 16 atoms): 5 to 9 s each on 16 vCPUs (AMD EPYC, Intel Xeon).", "r²SCAN+rVV10 relaxation of a slab in our DFT code, 3 runs (96 to 192 atoms): 41 to 263 s each on 16 vCPUs (AMD EPYC, Intel Xeon).", "r²SCAN+rVV10 single point of a slab in our DFT code, 3 runs (96 to 192 atoms): 53 to 254 s each on 16 vCPUs (AMD EPYC)."]}